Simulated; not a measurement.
{"formula": "Ba5Ga2Ge7", "space_group": "C2/m", "property": "plasma frequency and Fermi velocity", "method": {"name": "r²SCAN", "program": "The DFT code and BoltzTraP2 26.3.1", "known_error": "In our tests on 28 metals, its plasma frequencies missed the measured ones by 13% in the median and were mostly too high, most of all in the magnets Fe and FeSn, at 1.7 and 2.6 times the measured."}, "notes": ["BoltzTraP2 interpolated the bands from 199 irreducible k-points. The sums over the Fermi surface are at 300 K, without spin–orbit coupling. The plasma frequency is Drude's, unscreened. All electrons are taken to have one mean free path λ, which isn't calculated. Correlations that make electrons heavier are left out."], "values": {"plasma_frequency_eV": 1.4, "rms_fermi_velocity_1e5_m_per_s": 2.65, "resistivity_times_mean_free_path_1e-16_ohm_m2": 72.1, "lowest_plasma_frequency_eV": 1.2, "highest_plasma_frequency_eV": 1.66, "resistivity_times_mean_free_path_along_best_axis_1e-16_ohm_m2": 57.5, "resistivity_times_mean_free_path_along_worst_axis_1e-16_ohm_m2": 84.0}, "structure": {"cell": {"a": 8.645, "b": 10.333, "c": 18.609, "beta": 103.31}, "sites": [["Ba", "4g", 0, 0.2102, 0], ["Ba", "4h", 0, 0.2508, 0.5], ["Ba", "4i", 0.26, 0, 0.855], ["Ba", "8j", 0.1549, 0.2249, 0.2899], ["Ga", "4i", 0.2732, 0, 0.57], ["Ga", "4i", 0.437, 0, 0.2336], ["Ge", "4i", 0.0834, 0, 0.651], ["Ge", "4i", 0.1431, 0, 0.1447], ["Ge", "4i", 0.2074, 0, 0.4335], ["Ge", "4i", 0.3184, 0, 0.0471], ["Ge", "4i", 0.4438, 0, 0.3674], ["Ge", "8j", 0.1484, 0.3144, 0.858]], "relaxed_in": "r²SCAN", "starting_structure": "a guess, made by putting other elements into another crystal's structure, and relaxing or resizing it with learned potentials"}, "ground_state": {"method": "r²SCAN", "program": "dft", "energy_above_hull_meV_per_atom": 1, "magnetic_order": "none"}, "notes_on_the_results": {"notes": ["The plasma frequency is 1.66 eV at 16° from a, 1.31 at 16° from the normal to the ab plane and 1.20 along b, with a root mean square of 1.40. On their own k-mesh, these sums have 0.31 states per eV and atom at the Fermi level.", "The resistivity times λ is 57.5 × 10⁻¹⁶ Ω m² at 11° from a, 81.4 along b and 84.0 at 11° from the normal to the ab plane, with a harmonic mean of 72.1."]}, "run_times": {"this_property": ["r²SCAN single point with band energies, 5 runs (28 atoms, 60 k-points): from 48 s (bands at 39 k-points) to 1.7 min (bands at 320 k-points) on 16 vCPUs, summing to 6.3 min.", "BoltzTraP2, band interpolation and Boltzmann transport, 3 runs (28 atoms, 6 bands): from 2 s (39 irreducible k-points) to 2 s (199 irreducible k-points) on 4 vCPUs (AMD EPYC), summing to 6 s.", "Together these used 1.7 vCPU-hours."]}}